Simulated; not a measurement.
{"formula": "Hf10C9", "space_group": "C2/c", "property": "Bader charges", "method": {"name": "r²SCAN, with Bader's analysis of the density", "program": "our DFT code", "known_error": "In our tests on over 100 crystals, our DFT code's and VASP's mean charges of an element differed by 0.01 e in the median, and by about 0.3 e at most, in perchlorates, where our DFT code's match a calculation with all the electrons."}, "notes": ["Sites are numbered by element in the order of the structure's list, and are given only where an element's atoms differ by 0.05 e or more.", "A Bader charge is not an oxidation state: in a salt it's usually smaller, and in an alloy it also counts how the atoms share the space.", "Our own script averages the atoms' charges, and gives any maximum of the density on a bond between two like atoms of a non-metal or metalloid to those atoms.", "Electrons between the atoms, as in an electride, count as an atom's unless the density has a maximum there.", "The values leave out spin–orbit coupling."], "structure": {"cell": {"a": 16.06, "b": 6.578, "c": 10.879, "beta": 119.46}, "sites": [["Hf", "8f", 0.0521, 0.1341, 0.1449], ["Hf", "8f", 0.0525, 0.3837, 0.6486], ["Hf", "8f", 0.1491, 0.3724, 0.4474], ["Hf", "8f", 0.1556, 0.1232, 0.9559], ["Hf", "8f", 0.2477, 0.1246, 0.7497], ["C", "4e", 0, 0.3761, 0.25], ["C", "8f", 0.0993, 0.1241, 0.5502], ["C", "8f", 0.0984, 0.3737, 0.0508], ["C", "8f", 0.1985, 0.1226, 0.3499], ["C", "8f", 0.2008, 0.3737, 0.8518]], "relaxed_in": "r²SCAN", "starting_structure": "a guess, made by putting other elements into another crystal's structure, and relaxing or resizing it with learned potentials"}, "values": {"mean_charges_e": {"Hf": 1.92, "C": -2.13}, "charges_of_unlike_sites_e": {"Hf1": 1.86, "Hf2": 1.8, "Hf3": 2.05, "Hf4": 1.83, "Hf5": 2.04}, "mean_basin_volumes_Å3": {"Hf": 12.3, "C": 14.1}}, "ground_state": {"method": "r²SCAN", "program": "our DFT code", "energy_above_hull_meV_per_atom": 0, "magnetic_order": "none"}, "run_times": {"this_property": ["Our DFT code, r²SCAN single point with Bader charges (38 atoms, 192 k-points): 1.9 min on 16 vCPUs (AMD EPYC)."]}}